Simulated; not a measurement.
{"material": "P31c Si₃N₄(10-10) on P6₃/mmc GaSe(0001)", "family": "junctions of semiconductors and insulators", "design": {"substrate": "GaSe P6_3/mmc", "film": "Si3N4 P31c", "fit": 1}, "method": "One abrupt interface between two stoichiometric slabs in vacuum, at 0 K, with the film strained to the substrate. Indices are on the axes of each space group's standard setting. Each crystal was relaxed beforehand in r²SCAN+rVV10 in VASP. The learned potential PET-MAD ranked its faces and endings, and with D3 chose the arrangement, and but for magnetic metals and some other magnets set the film's thinning and inner displacements and each slab's far face, which DFT holds as they are. r²SCAN+rVV10 in our DFT code (PAW, 480 eV, dipole correction) relaxed up to 6 Å on each side of the interface, and the same atoms of each slab alone, for up to three pairs of endings. The values are those of the pair with the highest work of separation less the cost of its two cuts, which is the potential's less what the bare slabs gain in DFT. Band edges are those of the unstrained bulk crystals in HSE06, plus any spin–orbit shift from r²SCAN in VASP, lined up by the atoms' potentials in each slab's middle, and followed to the interface along any field there.", "check_against_measurements": {"summary": "The valence offsets were compared with published measurements on 103 pairs, whatever face was measured, and the conduction offsets on 40, many of them derived from measured gaps. They were 0.91 and 0.93 eV off (root mean square). Half of the valence offsets were within 0.38 eV, but 19 missed by over 1 eV, and the worst by 3.9 eV. Sorted afterwards, those with a face that is said to be made neutral by a partly filled plane, or with a warning of a field, did no better than predicting no change, and those with a gap of over 6 eV were about 1.2 eV off. The work and the dipole are unchecked. About a fifth of the library was added after this comparison: most of its magnets, ordered alloys and semimetals, every crystal of over 24 atoms, and those with Pr, Nd or a noble gas.", "properties": {"valence offset": {"bar": "missed, with a mean error in a change of 0.92 eV, against a bar of 0.35 and 1.76 for predicting no change", "least_change_taken_as_resolved": "0.95 eV"}, "conduction offset": {"bar": "missed, with a mean error in a change of 0.70 eV, against a bar of 0.35 and 1.42 for predicting no change", "least_change_taken_as_resolved": "0.95 eV"}}}, "warnings": ["Only those faces of Si₃N₄ that have small cells were tried, so it may have one of lower energy.", "Nothing tests how far the two crystals would react in time, or whether this interface could be grown. Other faces, endings or oxygen contents can give very different values."], "caution": "Some of these results are doubtful; see the notes after them.", "substrate": {"formula": "GaSe", "space_group": "P6_3/mmc", "lattice_lengths_A": [3.757, 3.757, 16.024], "face": "(0001)", "cells_in_the_ending": 1, "outer_planes_before_relaxing": "Se, Ga at 1.2 Å", "on_the_relaxed_bare_face": "each element's outermost atom lies at a depth of 0.0 Å for Se and 1.2 Å for Ga", "hse06_gap_eV": 1.79, "r2scan_rvv10_gap_without_spin_orbit_coupling_eV": 1.41, "spin_orbit_coupling_included": true, "bare_ionisation_energy_eV": 5.44, "bare_electron_affinity_eV": 3.64}, "film": {"formula": "Si3N4", "space_group": "P31c", "lattice_lengths_A": [7.744, 7.744, 5.614], "face": "(10-10)", "cells_in_the_ending": 1, "outer_planes_before_relaxing": "Si, SiN at 0.7 Å, N₄ at 1.2 Å, Si at 1.7 Å (the cut goes through a plane of Si₂, and leaves it partly filled, with Si)", "on_the_relaxed_bare_face": "each element's outermost atom lies at a depth of 0.0 Å for Si and 0.1 Å for N", "note": "The lattice lengths are the unstrained crystal's, and the bare levels the strained film's.", "hse06_gap_eV": 6.14, "r2scan_rvv10_gap_without_spin_orbit_coupling_eV": 5.31, "spin_orbit_coupling_included": false, "bare_ionisation_energy_eV": 6.77, "bare_electron_affinity_eV": 0.63}, "fit": "3 cells of Si₃N₄(10-10) on 11 of GaSe(0001), with [1-21-3] along [5-4-10], in 134.5 Å² and 384 atoms; the film is strained by +4.3% and −1.1% in the plane and −1.1% along its normal", "values": {"valence_offset_eV": -0.27, "conduction_offset_eV": 4.08, "work_of_separation_J_per_m2": 0.43, "shortest_distance_across_A": 2.59, "interface_dipole_eV": 1.07, "alignment": "straddling (type I), with the lower conduction edge in GaSe and the higher valence edge in GaSe"}, "standard_errors": {}, "definitions": {"valence_offset_eV": "The film's valence edge less the substrate's.", "conduction_offset_eV": "The film's conduction edge less the substrate's.", "work_of_separation_J_per_m2": "The energy to part the interface into two relaxed slabs, with the film still strained.", "shortest_distance_across_A": "The shortest distance between an atom of the substrate and one of the film.", "interface_dipole_eV": "How far joining raises the film's levels against the substrate's, from where a common vacuum level puts them."}, "search": ["the learned potential PET-MAD, with D3's dispersion, relaxed 32 placings of 2 pairs of endings, and has a work of separation of 0.53 J/m² for this one", "GaSe ends, before relaxing and in one cell of its face, in Se, Ga at 1.2 Å", "Si₃N₄ ends, before relaxing and in one cell of its face, in Si, SiN at 0.7 Å, N₄ at 1.2 Å, Si at 1.7 Å (the cut goes through a plane of Si₂, and leaves it partly filled, with Si)"], "other_endings": ["in the same DFT with Si₃N₄ ending in N₂, Si₂N at 0.5 Å, Si at 1.1 Å, Si at 1.7 Å (the cut goes through a plane of N₄, and leaves it partly filled, with N₂), which ranks 0.74 J/m² behind: valence offset −3.65 eV, conduction offset +0.70 eV, dipole +0.00 eV and work of separation 0.16 J/m², with a bare ionisation energy of 9.08 eV for Si₃N₄ and N–Se nearest across (its joined cell's furthest atom, of Si, moved 0.57 Å; less sure, for states deep in a bare slab's gap and a rearranged bare slab)"], "bonding": "shortest distance across 2.59 Å (Si–Se, the film's atom first); contacts within 1.17 times their covalent radii and 0.7 Å of both atoms' shortest: Si–Se 2.2 per nm² at 2.59–2.67 Å", "structure": {"cell_A": [[-1.879, 9.762, 0.0], [-13.151, -3.254, 0.0], [0.0, 0.0, 56.0]], "symbols": "Se Ga Ga Se Se Ga Ga Se Se Ga Ga Se Se Ga Ga Se Se Ga Ga Se Se Ga Ga Se Se Ga Ga Se Se Ga Ga Se Se Ga Ga Se Se Ga Ga Se Se Ga Ga Se Se Ga Ga Se Se Ga Ga Se Se Ga Ga Se Se Ga Ga Se Se Ga Ga Se Se Ga Ga Se Se Ga Ga Se Se Ga Ga Se Se Ga Ga Se Se Ga Ga Se Se Ga Ga Se Se Ga Ga Se Se Ga Ga Se Se Ga Ga Se Se Ga Ga Se Se Ga Ga Se Se Ga Ga Se Se Ga Ga Se Se Ga Ga Se Se Ga Ga Se Se Ga Ga Se Se Ga Ga Se Si Si N N N N N Si Si Si Si N N N N N N Si Si Si Si N N N N N Si Si Si Si N N N N N Si Si Si Si N N N N N N Si Si Si Si N N N N N Si Si Si Si N N N N N Si Si Si Si N N N N N N Si Si Si Si N N N N N Si Si Si Si N N N N N Si Si Si Si N N N N N N Si Si Si Si N N N N N Si Si Si Si N N N N N Si Si Si Si N N N N N N Si Si Si Si N N N N N Si Si Si Si N N N N N Si Si Si Si N N N N N N Si Si Si Si N N N N N Si Si Si Si N N N N N Si Si Si Si N N N N N N Si Si Si Si N N N N N Si Si Si Si N N N N N Si Si Si Si N N N N N N Si Si Si Si N N N N N Si Si Si Si N N N N N Si Si Si Si N N N N N N Si Si Si Si N N N N N Si Si", "substrate_atoms": 132, "positions_from_the_learned_potential_A": [[-11.27, 2.17, 7.06], [-9.4, 1.09, 8.22], [-9.39, 1.08, 10.67], [-11.27, 2.17, 11.83], [-9.39, 1.08, 15.09], [-11.27, 2.17, 16.25], [-11.27, 2.17, 18.68], [-9.39, 1.08, 19.84], [-11.27, 2.17, 23.1], [-9.4, 1.09, 24.25], [-9.3, 1.06, 26.69], [-11.19, 2.33, 27.86], [-13.15, 5.43, 7.06], [-11.27, 4.34, 8.22], [-11.27, 4.34, 10.67], [-13.15, 5.42, 11.83], [-11.27, 4.34, 15.09], [-13.15, 5.42, 16.25], [-13.15, 5.42, 18.68], [-11.27, 4.34, 19.84], [-13.15, 5.42, 23.1], [-11.28, 4.35, 24.23], [-11.31, 4.48, 26.64], [-13.16, 5.45, 27.94], [-7.52, 2.17, 7.06], [-5.64, 1.09, 8.22], [-5.64, 1.08, 10.67], [-7.52, 2.17, 11.83], [-5.64, 1.08, 15.09], [-7.52, 2.17, 16.25], [-7.52, 2.17, 18.68], [-5.64, 1.08, 19.84], [-7.52, 2.17, 23.1], [-5.64, 1.07, 24.28], [-5.65, 1.12, 26.77], [-7.52, 2.14, 27.94], [-9.39, 5.43, 7.06], [-7.52, 4.34, 8.22], [-7.51, 4.34, 10.67], [-9.39, 5.42, 11.83], [-7.52, 4.34, 15.09], [-9.39, 5.42, 16.25], [-9.39, 5.42, 18.68], [-7.52, 4.34, 19.84], [-9.39, 5.42, 23.1], [-7.51, 4.33, 24.26], [-7.48, 4.29, 26.69], [-9.38, 5.48, 27.73], [-9.39, -1.08, 7.06], [-9.4, 7.6, 8.22], [-9.39, 7.59, 10.67], [-9.39, -1.08, 11.83], [-9.39, 7.59, 15.09], [-9.39, -1.08, 16.25], [-9.39, -1.08, 18.68], [-9.39, 7.59, 19.84], [-9.39, -1.08, 23.1], [-9.39, 7.61, 24.23], [-9.47, 7.62, 26.64], [-9.37, -1.06, 27.94], [-3.76, 2.17, 7.06], [-1.88, 1.09, 8.22], [-1.88, 1.08, 10.67], [-3.76, 2.17, 11.83], [-1.88, 1.08, 15.09], [-3.76, 2.17, 16.25], [-3.76, 2.17, 18.68], [-1.88, 1.08, 19.84], [-3.76, 2.17, 23.1], [-1.89, 1.09, 24.21], [-2.03, 1.02, 26.6], [-3.77, 2.14, 27.91], [-5.64, 5.43, 7.06], [-3.76, 4.34, 8.22], [-3.76, 4.34, 10.67], [-5.64, 5.42, 11.83], [-3.76, 4.34, 15.09], [-5.64, 5.42, 16.25], [-5.64, 5.42, 18.68], [-3.76, 4.34, 19.84], [-5.64, 5.42, 23.1], [-3.75, 4.34, 24.28], [-3.7, 4.31, 26.73], [-5.6, 5.37, 27.85], [-5.64, -1.08, 7.06], [-5.64, 7.6, 8.22], [-5.64, 7.59, 10.67], [-5.64, -1.08, 11.83], [-5.64, 7.59, 15.09], [-5.64, -1.08, 16.25], [-5.64, -1.08, 18.68], [-5.64, 7.59, 19.84], [-5.64, -1.08, 23.1], [-5.63, 7.58, 24.21], [-5.52, 7.46, 26.61], [-5.54, -1.27, 27.79], [-13.15, -1.08, 7.06], [-11.27, -2.17, 8.22], [-11.27, -2.17, 10.67], [-13.15, -1.08, 11.83], [-11.27, -2.17, 15.09], [-13.15, -1.08, 16.25], [-13.15, -1.08, 18.68], [-11.27, -2.17, 19.84], [-13.15, -1.08, 23.1], [-11.28, -2.17, 24.28], [-11.2, -2.19, 26.77], [-13.33, -1.12, 27.81], [-1.88, 5.43, 7.06], [-13.15, 1.09, 8.22], [-13.15, 1.08, 10.67], [-1.88, 5.42, 11.83], [-13.15, 1.08, 15.09], [-1.88, 5.42, 16.25], [-1.88, 5.42, 18.68], [-13.15, 1.08, 19.84], [-1.88, 5.42, 23.1], [-13.14, 1.09, 24.27], [-13.27, 1.18, 26.78], [-1.91, 5.48, 27.98], [-3.76, 8.68, 7.06], [-1.88, 7.6, 8.22], [-1.88, 7.59, 10.67], [-3.76, 8.68, 11.83], [-1.88, 7.59, 15.09], [-3.76, 8.68, 16.25], [-3.76, 8.68, 18.68], [-1.88, 7.59, 19.84], [-3.76, 8.68, 23.1], [-1.87, 7.59, 24.27], [-1.83, 7.6, 26.71], [-3.75, 8.66, 27.76], [-12.38, 1.14, 48.94], [-13.2, -2.16, 48.39], [-1.71, 1.14, 48.87], [-12.65, -0.43, 48.53], [-14.31, 6.24, 48.73], [-13.53, 2.32, 48.51], [-12.04, 4.93, 48.12], [-12.16, 3.3, 47.92], [-10.94, 6.02, 47.4], [-12.63, -0.34, 46.71], [-13.39, 5.85, 47.42], [-12.15, 7.04, 46.73], [-13.1, -1.96, 46.57], [-11.92, 2.9, 46.26], [-10.0, 5.16, 46.23], [-3.55, 8.8, 46.26], [-14.0, 4.73, 46.14], [-10.01, -1.23, 45.84], [-1.32, 0.69, 45.74], [-12.86, 3.83, 45.18], [-10.25, 5.37, 44.57], [-13.74, 2.7, 44.18], [-11.87, 4.86, 44.21], [-10.38, -1.26, 44.1], [-1.33, 0.58, 44.02], [-13.0, -0.12, 43.72], [-11.29, 0.08, 43.47], [-9.18, -1.98, 43.07], [-0.73, 1.82, 42.93], [-12.23, 4.96, 42.53], [-13.94, 4.76, 42.27], [-11.66, 6.54, 41.98], [-11.32, 3.62, 41.89], [-3.38, 8.66, 41.78], [-12.8, -2.17, 41.76], [-1.76, 9.16, 41.38], [-11.88, -1.02, 40.79], [-11.64, 6.66, 40.24], [-1.53, 2.61, 40.2], [-13.07, -0.01, 39.97], [-11.98, 5.01, 39.7], [-14.68, 5.65, 39.68], [-10.93, -1.94, 39.68], [-13.86, 2.84, 39.66], [-1.79, 1.07, 39.39], [-12.81, 1.53, 39.16], [-13.52, 4.49, 39.12], [-0.61, 0.07, 38.57], [-11.16, -1.69, 37.99], [-3.41, 8.68, 37.6], [-12.77, -2.19, 37.58], [-13.2, 1.45, 37.47], [-13.55, 4.37, 37.38], [-12.06, 6.93, 37.09], [-10.35, 7.13, 36.84], [-12.0, 0.73, 36.44], [-12.94, 5.61, 36.3], [-13.17, -2.09, 35.89], [-1.73, 0.96, 35.64], [-12.56, -0.52, 35.36], [-14.12, 6.33, 35.24], [-13.75, 2.7, 35.16], [-11.85, 4.86, 35.2], [-12.13, 3.2, 34.79], [-10.97, 5.98, 34.18], [-12.57, -0.39, 33.63], [-13.76, 6.36, 33.51], [-12.12, 6.88, 33.23], [-12.92, -2.04, 33.11], [-2.47, 1.91, 33.12], [-13.8, 0.72, 33.13], [-3.69, 8.91, 32.75], [-14.01, 4.87, 32.61], [-9.62, -1.77, 31.97], [-1.33, 0.77, 32.58], [-12.8, 3.83, 31.94], [-10.28, 5.39, 31.43], [-13.92, 2.75, 31.24], [-11.65, 4.45, 30.8], [-10.58, -1.37, 30.68], [-1.35, 0.67, 30.8], [-12.94, 0.08, 30.57], [-11.3, 0.03, 31.06], [-1.04, 2.22, 30.2], [-8.63, 5.48, 48.94], [-9.44, 2.18, 48.39], [-11.1, 2.22, 48.87], [-8.89, 3.91, 48.53], [-8.68, 0.81, 48.73], [-9.77, 6.66, 48.51], [-6.4, -0.49, 48.12], [-8.4, 7.64, 47.92], [-5.31, 0.6, 47.4], [-8.87, 4.0, 46.71], [-7.75, 0.43, 47.42], [-6.51, 1.62, 46.73], [-9.34, 2.38, 46.57], [-8.16, 7.23, 46.26], [-4.37, -0.26, 46.23], [-11.06, 0.13, 46.26], [-8.37, -0.69, 46.14], [-6.25, 3.11, 45.84], [-10.72, 1.78, 45.74], [-7.22, -1.59, 45.18], [-4.62, -0.05, 44.57], [-9.98, 7.04, 44.18], [-6.23, -0.56, 44.21], [-6.62, 3.08, 44.1], [-10.73, 1.66, 44.02], [-9.24, 4.22, 43.72], [-7.53, 4.42, 43.47], [-5.43, 2.36, 43.07], [-10.12, 2.9, 42.93], [-6.59, -0.47, 42.53], [-8.3, -0.66, 42.27], [-6.03, 1.12, 41.98], [-7.56, 7.96, 41.89], [-10.89, -0.02, 41.78], [-9.04, 2.17, 41.76], [-9.28, 0.48, 41.38], [-8.13, 3.32, 40.79], [-6.01, 1.24, 40.24], [-10.93, 3.7, 40.2], [-9.31, 4.32, 39.97], [-6.34, -0.41, 39.7], [-9.05, 0.23, 39.68], [-7.17, 2.4, 39.68], [-10.1, 7.18, 39.66], [-11.19, 2.16, 39.39], [-9.05, 5.87, 39.16], [-7.89, -0.93, 39.12], [-10.0, 1.15, 38.57], [-7.4, 2.65, 37.99], [-10.92, 0.0, 37.6], [-9.01, 2.15, 37.58], [-9.44, 5.79, 37.47], [-7.91, -1.05, 37.38], [-6.43, 1.51, 37.09], [-4.72, 1.7, 36.84], [-8.24, 5.07, 36.44], [-7.31, 0.19, 36.3], [-9.41, 2.25, 35.89], [-11.12, 2.05, 35.64], [-8.79, 3.83, 35.35], [-8.48, 0.91, 35.24], [-9.98, 7.03, 35.16], [-6.21, -0.55, 35.19], [-8.37, 7.54, 34.79], [-5.34, 0.58, 34.18], [-8.79, 3.96, 33.61], [-8.12, 0.94, 33.51], [-6.48, 1.49, 33.21], [-9.15, 2.31, 33.13], [-11.87, 3.0, 33.13], [-10.03, 5.05, 33.11], [-11.18, 0.22, 32.85], [-8.39, -0.57, 32.64], [-5.83, 2.63, 31.94], [-10.71, 1.85, 32.65], [-7.18, -1.58, 31.95], [-4.67, 0.02, 31.47], [-10.16, 7.06, 31.25], [-6.07, -0.86, 30.87], [-6.69, 3.09, 30.61], [-10.71, 1.71, 30.9], [-9.24, 4.3, 30.53], [-7.57, 4.4, 30.96], [-10.55, 3.23, 30.22], [-2.99, 0.06, 48.94], [-5.68, 6.52, 48.39], [-7.34, 6.56, 48.87], [-5.13, 8.24, 48.53], [-4.92, 5.15, 48.73], [-4.13, 1.23, 48.51], [-2.64, 3.85, 48.12], [-2.77, 2.21, 47.92], [-1.55, 4.94, 47.4], [-5.12, 8.34, 46.71], [-3.99, 4.77, 47.42], [-2.75, 5.96, 46.73], [-5.58, 6.71, 46.57], [-2.52, 1.81, 46.26], [-13.76, 0.82, 46.23], [-7.3, 4.46, 46.26], [-4.61, 3.65, 46.14], [-2.49, 7.45, 45.84], [-6.96, 6.11, 45.74], [-3.46, 2.75, 45.18], [-0.86, 4.29, 44.57], [-4.35, 1.62, 44.18], [-2.47, 3.78, 44.21], [-2.87, 7.42, 44.1], [-6.97, 6.0, 44.02], [-5.49, 8.56, 43.72], [-3.78, 8.75, 43.47], [-1.67, 6.7, 43.07], [-6.37, 7.24, 42.93], [-2.84, 3.87, 42.53], [-4.55, 3.68, 42.27], [-2.27, 5.46, 41.98], [-1.93, 2.53, 41.89], [-7.13, 4.32, 41.78], [-5.28, 6.51, 41.76], [-5.52, 4.82, 41.38], [-4.37, 7.66, 40.79], [-2.25, 5.58, 40.24], [-7.17, 8.04, 40.2], [-5.55, 8.66, 39.97], [-2.59, 3.93, 39.7], [-5.29, 4.57, 39.68], [-3.41, 6.74, 39.68], [-4.47, 1.76, 39.66], [-7.43, 6.49, 39.39], [-3.41, 0.45, 39.16], [-4.13, 3.41, 39.12], [-6.25, 5.49, 38.57], [-3.64, 6.99, 37.99], [-7.16, 4.34, 37.6], [-5.25, 6.49, 37.58], [-3.81, 0.37, 37.47], [-4.15, 3.29, 37.38], [-2.67, 5.85, 37.09], [-14.11, 2.79, 36.84], [-2.61, -0.35, 36.44], [-3.55, 4.53, 36.3], [-5.65, 6.58, 35.89], [-7.36, 6.39, 35.64], [-5.03, 8.16, 35.34], [-4.72, 5.25, 35.23], [-4.35, 1.62, 35.16], [-2.46, 3.79, 35.19], [-2.73, 2.12, 34.78], [-1.59, 4.92, 34.18], [-5.05, 8.29, 33.6], [-4.36, 5.29, 33.49], [-2.72, 5.83, 33.22], [-5.41, 6.65, 33.08], [-8.12, 7.34, 33.13], [-4.4, -0.36, 33.13], [-7.44, 4.59, 32.76], [-4.58, 3.79, 32.61], [-2.11, 6.95, 31.94], [-6.98, 6.23, 32.57], [-3.37, 2.76, 31.91], [-0.89, 4.34, 31.46], [-4.51, 1.67, 31.25], [-2.22, 3.38, 30.78], [-3.02, 7.35, 30.61], [-7.09, 6.16, 30.78], [-5.51, 8.73, 30.51], [-3.83, 8.72, 30.94], [-6.87, 7.73, 30.17]], "relaxed_positions_A": [[-11.27, 2.17, 7.06], [-9.4, 1.09, 8.22], [-9.39, 1.08, 10.67], [-11.27, 2.17, 11.83], [-9.39, 1.08, 15.09], [-11.27, 2.17, 16.25], [-11.27, 2.17, 18.68], [-9.39, 1.08, 19.84], [-11.27, 2.17, 23.1], [-9.4, 1.09, 24.27], [-9.29, 1.05, 26.7], [-11.19, 2.31, 27.83], [-13.15, 5.43, 7.06], [-11.27, 4.34, 8.22], [-11.27, 4.34, 10.67], [-13.15, 5.42, 11.83], [-11.27, 4.34, 15.09], [-13.15, 5.42, 16.25], [-13.15, 5.42, 18.68], [-11.27, 4.34, 19.84], [-13.15, 5.42, 23.1], [-11.28, 4.35, 24.23], [-11.31, 4.45, 26.64], [-13.16, 5.44, 27.93], [-7.52, 2.17, 7.06], [-5.64, 1.09, 8.22], [-5.64, 1.08, 10.67], [-7.52, 2.17, 11.83], [-5.64, 1.08, 15.09], [-7.52, 2.17, 16.25], [-7.52, 2.17, 18.68], [-5.64, 1.08, 19.84], [-7.52, 2.17, 23.1], [-5.64, 1.07, 24.28], [-5.65, 1.12, 26.76], [-7.52, 2.14, 27.95], [-9.39, 5.43, 7.06], [-7.52, 4.34, 8.22], [-7.51, 4.34, 10.67], [-9.39, 5.42, 11.83], [-7.52, 4.34, 15.09], [-9.39, 5.42, 16.25], [-9.39, 5.42, 18.68], [-7.52, 4.34, 19.84], [-9.39, 5.42, 23.1], [-7.51, 4.33, 24.27], [-7.49, 4.29, 26.7], [-9.39, 5.48, 27.72], [-9.39, -1.08, 7.06], [-9.4, 7.6, 8.22], [-9.39, 7.59, 10.67], [-9.39, -1.08, 11.83], [-9.39, 7.59, 15.09], [-9.39, -1.08, 16.25], [-9.39, -1.08, 18.68], [-9.39, 7.59, 19.84], [-9.39, -1.08, 23.1], [-9.39, 7.61, 24.23], [-9.47, 7.63, 26.63], [-9.37, -1.07, 27.95], [-3.76, 2.17, 7.06], [-1.88, 1.09, 8.22], [-1.88, 1.08, 10.67], [-3.76, 2.17, 11.83], [-1.88, 1.08, 15.09], [-3.76, 2.17, 16.25], [-3.76, 2.17, 18.68], [-1.88, 1.08, 19.84], [-3.76, 2.17, 23.1], [-1.89, 1.09, 24.21], [-2.02, 1.02, 26.59], [-3.76, 2.14, 27.89], [-5.64, 5.43, 7.06], [-3.76, 4.34, 8.22], [-3.76, 4.34, 10.67], [-5.64, 5.42, 11.83], [-3.76, 4.34, 15.09], [-5.64, 5.42, 16.25], [-5.64, 5.42, 18.68], [-3.76, 4.34, 19.84], [-5.64, 5.42, 23.1], [-3.75, 4.34, 24.28], [-3.7, 4.32, 26.72], [-5.6, 5.37, 27.85], [-5.64, -1.08, 7.06], [-5.64, 7.6, 8.22], [-5.64, 7.59, 10.67], [-5.64, -1.08, 11.83], [-5.64, 7.59, 15.09], [-5.64, -1.08, 16.25], [-5.64, -1.08, 18.68], [-5.64, 7.59, 19.84], [-5.64, -1.08, 23.1], [-5.63, 7.58, 24.22], [-5.54, 7.47, 26.61], [-5.56, -1.25, 27.76], [-13.15, -1.08, 7.06], [-11.27, -2.17, 8.22], [-11.27, -2.17, 10.67], [-13.15, -1.08, 11.83], [-11.27, -2.17, 15.09], [-13.15, -1.08, 16.25], [-13.15, -1.08, 18.68], [-11.27, -2.17, 19.84], [-13.15, -1.08, 23.1], [-11.28, -2.16, 24.29], [-11.2, -2.19, 26.77], [-13.32, -1.13, 27.78], [-1.88, 5.43, 7.06], [-13.15, 1.09, 8.22], [-13.15, 1.08, 10.67], [-1.88, 5.42, 11.83], [-13.15, 1.08, 15.09], [-1.88, 5.42, 16.25], [-1.88, 5.42, 18.68], [-13.15, 1.08, 19.84], [-1.88, 5.42, 23.1], [-13.14, 1.1, 24.29], [-13.26, 1.17, 26.78], [-1.92, 5.48, 27.97], [-3.76, 8.68, 7.06], [-1.88, 7.6, 8.22], [-1.88, 7.59, 10.67], [-3.76, 8.68, 11.83], [-1.88, 7.59, 15.09], [-3.76, 8.68, 16.25], [-3.76, 8.68, 18.68], [-1.88, 7.59, 19.84], [-3.76, 8.68, 23.1], [-1.87, 7.59, 24.27], [-1.83, 7.6, 26.71], [-3.76, 8.66, 27.76], [-12.4, 1.15, 48.94], [-13.21, -2.15, 48.38], [-1.72, 1.15, 48.87], [-12.66, -0.42, 48.53], [-14.32, 6.24, 48.73], [-13.54, 2.33, 48.51], [-12.05, 4.94, 48.12], [-12.17, 3.31, 47.92], [-10.95, 6.03, 47.4], [-12.64, -0.33, 46.71], [-13.4, 5.86, 47.41], [-12.16, 7.05, 46.73], [-13.11, -1.95, 46.57], [-11.93, 2.9, 46.26], [-10.01, 5.17, 46.23], [-3.56, 8.81, 46.26], [-14.01, 4.74, 46.14], [-10.02, -1.22, 45.84], [-1.33, 0.7, 45.74], [-12.87, 3.84, 45.18], [-10.26, 5.38, 44.56], [-13.75, 2.71, 44.18], [-11.88, 4.87, 44.21], [-10.39, -1.25, 44.1], [-1.34, 0.58, 44.02], [-13.01, -0.11, 43.72], [-11.3, 0.08, 43.47], [-9.2, -1.97, 43.07], [-0.74, 1.82, 42.93], [-12.24, 4.97, 42.52], [-13.95, 4.77, 42.27], [-11.67, 6.55, 41.98], [-11.33, 3.63, 41.89], [-3.39, 8.67, 41.78], [-12.81, -2.16, 41.76], [-1.77, 9.16, 41.38], [-11.9, -1.01, 40.79], [-11.66, 6.67, 40.24], [-1.55, 2.62, 40.2], [-13.08, -0.01, 39.97], [-11.99, 5.02, 39.7], [-14.69, 5.66, 39.68], [-10.94, -1.93, 39.68], [-13.87, 2.85, 39.66], [-1.8, 1.08, 39.39], [-12.82, 1.54, 39.16], [-13.54, 4.5, 39.12], [-0.62, 0.08, 38.57], [-11.17, -1.68, 37.98], [-3.42, 8.69, 37.6], [-12.78, -2.18, 37.58], [-13.21, 1.46, 37.47], [-13.56, 4.38, 37.38], [-12.07, 6.94, 37.09], [-10.36, 7.14, 36.83], [-12.01, 0.74, 36.43], [-12.95, 5.62, 36.29], [-13.18, -2.08, 35.89], [-1.74, 0.97, 35.64], [-12.58, -0.51, 35.35], [-14.12, 6.35, 35.22], [-13.76, 2.71, 35.15], [-11.86, 4.88, 35.18], [-12.14, 3.21, 34.79], [-10.98, 5.99, 34.17], [-12.59, -0.39, 33.62], [-13.77, 6.37, 33.5], [-12.12, 6.88, 33.19], [-12.92, -2.03, 33.09], [-2.48, 1.92, 33.11], [-13.8, 0.73, 33.11], [-3.7, 8.91, 32.74], [-14.02, 4.88, 32.6], [-9.62, -1.76, 31.95], [-1.33, 0.78, 32.58], [-12.81, 3.85, 31.93], [-10.29, 5.41, 31.41], [-13.92, 2.76, 31.22], [-11.65, 4.46, 30.8], [-10.56, -1.34, 30.64], [-1.35, 0.68, 30.78], [-12.94, 0.09, 30.55], [-11.3, 0.05, 31.04], [-1.03, 2.23, 30.22], [-8.64, 5.49, 48.94], [-9.45, 2.19, 48.38], [-11.11, 2.23, 48.87], [-8.9, 3.91, 48.53], [-8.69, 0.82, 48.73], [-9.78, 6.66, 48.51], [-6.41, -0.48, 48.12], [-8.42, 7.65, 47.92], [-5.32, 0.61, 47.4], [-8.89, 4.01, 46.71], [-7.76, 0.44, 47.41], [-6.52, 1.63, 46.73], [-9.35, 2.38, 46.57], [-8.17, 7.24, 46.26], [-4.38, -0.25, 46.23], [-11.07, 0.13, 46.26], [-8.38, -0.68, 46.14], [-6.26, 3.12, 45.84], [-10.73, 1.78, 45.74], [-7.23, -1.58, 45.18], [-4.63, -0.04, 44.56], [-9.99, 7.05, 44.18], [-6.24, -0.55, 44.21], [-6.64, 3.09, 44.1], [-10.74, 1.67, 44.02], [-9.26, 4.23, 43.72], [-7.54, 4.42, 43.47], [-5.44, 2.37, 43.07], [-10.13, 2.91, 42.93], [-6.6, -0.46, 42.52], [-8.31, -0.65, 42.27], [-6.04, 1.13, 41.98], [-7.57, 7.97, 41.89], [-10.9, -0.01, 41.78], [-9.05, 2.18, 41.76], [-9.29, 0.49, 41.38], [-8.14, 3.33, 40.79], [-6.02, 1.25, 40.24], [-10.94, 3.71, 40.2], [-9.32, 4.33, 39.97], [-6.36, -0.4, 39.7], [-9.06, 0.24, 39.68], [-7.18, 2.41, 39.68], [-10.11, 7.19, 39.66], [-11.2, 2.16, 39.39], [-9.06, 5.88, 39.16], [-7.9, -0.92, 39.12], [-10.02, 1.16, 38.57], [-7.41, 2.66, 37.98], [-10.93, 0.01, 37.6], [-9.02, 2.16, 37.58], [-9.45, 5.8, 37.47], [-7.92, -1.04, 37.38], [-6.44, 1.51, 37.09], [-4.73, 1.71, 36.83], [-8.26, 5.08, 36.43], [-7.32, 0.2, 36.29], [-9.42, 2.25, 35.89], [-11.13, 2.06, 35.64], [-8.8, 3.83, 35.33], [-8.48, 0.93, 35.22], [-10.0, 7.03, 35.15], [-6.23, -0.54, 35.17], [-8.38, 7.55, 34.78], [-5.35, 0.59, 34.17], [-8.81, 3.96, 33.6], [-8.12, 0.95, 33.5], [-6.48, 1.49, 33.17], [-9.15, 2.32, 33.11], [-11.88, 3.01, 33.13], [-10.04, 5.05, 33.09], [-11.19, 0.22, 32.83], [-8.4, -0.55, 32.62], [-5.83, 2.64, 31.92], [-10.72, 1.86, 32.65], [-7.18, -1.57, 31.95], [-4.66, 0.03, 31.45], [-10.16, 7.08, 31.22], [-6.06, -0.86, 30.86], [-6.69, 3.11, 30.57], [-10.72, 1.73, 30.89], [-9.23, 4.32, 30.5], [-7.57, 4.41, 30.95], [-10.55, 3.25, 30.24], [-3.0, 0.06, 48.94], [-5.69, 6.53, 48.38], [-7.35, 6.57, 48.87], [-5.15, 8.25, 48.53], [-4.93, 5.16, 48.73], [-4.15, 1.24, 48.51], [-2.65, 3.86, 48.12], [-2.78, 2.22, 47.92], [-1.56, 4.95, 47.4], [-5.13, 8.34, 46.71], [-4.01, 4.78, 47.41], [-2.77, 5.97, 46.73], [-5.59, 6.72, 46.57], [-2.54, 1.82, 46.26], [-13.77, 0.83, 46.23], [-7.32, 4.47, 46.26], [-4.62, 3.66, 46.14], [-2.51, 7.46, 45.84], [-6.97, 6.12, 45.74], [-3.48, 2.75, 45.18], [-0.87, 4.29, 44.56], [-4.36, 1.63, 44.18], [-2.49, 3.79, 44.21], [-2.88, 7.42, 44.1], [-6.98, 6.01, 44.02], [-5.5, 8.57, 43.72], [-3.79, 8.76, 43.47], [-1.68, 6.71, 43.07], [-6.38, 7.25, 42.93], [-2.85, 3.88, 42.52], [-4.56, 3.68, 42.27], [-2.28, 5.47, 41.98], [-1.94, 2.54, 41.89], [-7.15, 4.33, 41.78], [-5.29, 6.52, 41.76], [-5.53, 4.83, 41.38], [-4.38, 7.67, 40.79], [-2.26, 5.58, 40.24], [-7.18, 8.05, 40.2], [-5.56, 8.67, 39.97], [-2.6, 3.94, 39.7], [-5.3, 4.58, 39.68], [-3.42, 6.75, 39.68], [-4.48, 1.77, 39.66], [-7.44, 6.5, 39.39], [-3.42, 0.45, 39.16], [-4.14, 3.41, 39.12], [-6.26, 5.5, 38.57], [-3.65, 7.0, 37.98], [-7.17, 4.35, 37.6], [-5.27, 6.5, 37.58], [-3.82, 0.37, 37.47], [-4.16, 3.3, 37.38], [-2.68, 5.85, 37.09], [-14.12, 2.8, 36.83], [-2.62, -0.34, 36.43], [-3.56, 4.54, 36.29], [-5.67, 6.59, 35.89], [-7.38, 6.4, 35.64], [-5.04, 8.17, 35.33], [-4.72, 5.27, 35.22], [-4.36, 1.62, 35.15], [-2.47, 3.8, 35.17], [-2.74, 2.12, 34.77], [-1.6, 4.93, 34.17], [-5.06, 8.3, 33.6], [-4.37, 5.3, 33.49], [-2.72, 5.83, 33.18], [-5.41, 6.65, 33.06], [-8.13, 7.35, 33.12], [-4.4, -0.35, 33.11], [-7.44, 4.59, 32.74], [-4.59, 3.8, 32.59], [-2.11, 6.96, 31.92], [-6.98, 6.24, 32.57], [-3.38, 2.77, 31.9], [-0.88, 4.36, 31.44], [-4.51, 1.68, 31.22], [-2.21, 3.38, 30.78], [-3.02, 7.36, 30.58], [-7.09, 6.17, 30.77], [-5.5, 8.74, 30.49], [-3.83, 8.72, 30.94], [-6.86, 7.74, 30.2]], "largest_force_eV_per_A": 0.106}, "notes_on_the_results": {"warnings": ["Alone, the slab of Si₃N₄ has states deep in its gap, as a face that isn't fully reconstructed does. Its bare levels, the dipole and the work may therefore be far from a real surface's, and so may the line-up where the crystals hardly bond."]}, "run_times": ["structure search with the learned potential PET-MAD and D3 (384 atoms): 2,070 s on 16 vCPUs (AMD EPYC).", "r²SCAN+rVV10 potentials and edges of a bulk crystal in our DFT code, 2 runs (8 to 28 atoms): 7 to 8 s each on 16 vCPUs (AMD EPYC, Intel Xeon).", "HSE06 band edges of a bulk crystal in our DFT code, 2 runs (8 to 28 atoms): 7 to 12 s each on 16 vCPUs (AMD EPYC).", "r²SCAN+rVV10 relaxation of a slab in our DFT code, 5 runs (132 to 384 atoms): 303 to 3,073 s each on 16 vCPUs (AMD EPYC, Intel Xeon).", "r²SCAN+rVV10 single point of a slab in our DFT code, 5 runs (132 to 384 atoms): 94 to 711 s each on 16 vCPUs (AMD EPYC, Intel Xeon)."]}